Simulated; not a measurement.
{"series": "Reactions of Mo((CH3)3CN)2(N(CH3)2)2 in the gas: addition at Mo–(CH3)3CN", "what_changes": "the other molecule", "about": "These values are gathered from the members' own records, and the series may have further members that aren't given here. A pair of members is compared in the methods that have both. The methods disagree on it if two put it in opposite orders, each by more than any stated margin, and it's otherwise too close to tell if one is within that margin. Signs are counted likewise. A percentage is null where the mean size is within the margin. Agreement between methods doesn't show that they're right.", "quantities": [{"quantity": "the reaction's enthalpy at 298 K, in kJ/mol", "methods_and_checks": ["Single points in def2-TZVPD in PySCF, on ωB97X-D3(BJ) structures (or in a few cases ωB97X-V's) that the learned potential OrbMol-v2 proposed, with harmonic thermal terms. Each is one reaction of free molecules in the gas, which was listed by rule, and the pair may react faster in another way. Against measurements on small molecules, ωB97M-V missed three of our five marks. Its reaction enthalpies are off by 7 kJ/mol on average (8%) in 27 cases with no transition metal, which passed, and by 20 (24%) in 14 with one, which missed. Its 16 rates of abstraction are off threefold on average, which passed. Its 12 other rates are off twentyfold, and their changes between like cases by 106%, which missed. The worst are its only two of transition metals: Ti(NMe2)4 with NH3 is ten million times too slow, for no known reason, and Fe(CO)4 with H2, which changes spin, 20,000 times too fast. Its 20 activation energies are off by 7 kJ/mol (42%), which missed. In that order CCSD(T), which lacks that Ti case, is off by 6%, 16%, elevenfold, eightfold and 21%. Four more cases have no calculated rate. Nearly all the rates are of silanes and germanes, and none is of Mo, W, Ru, Rh or Ir, nor of an exchange between centres, a silylation, an addition to an oxo or a transfer of O."], "members": [{"member": "Mo((CH3)3CN)2(N(CH3)2)2 + BH3 → MoH(BH2NC(CH3)3)((CH3)3CN)(N(CH3)2)2", "note": "Its own record has doubts.", "ωB97M-V": -96.1, "PW6B95-D3(BJ)": -95.6, "PBE0-D3(BJ)": -94.8, "r²SCAN-D4": -93.3}, {"member": "Mo((CH3)3CN)2(N(CH3)2)2 + CH3OH → Mo((CH3)3CNH)((CH3)3CN)(N(CH3)2)2(CH3O)", "note": "Its own record has doubts.", "ωB97M-V": -25.7, "PW6B95-D3(BJ)": -26.9, "PBE0-D3(BJ)": -21.0, "r²SCAN-D4": -36.2}, {"member": "Mo((CH3)3CN)2(N(CH3)2)2 + H2 → MoH((CH3)3CNH)((CH3)3CN)(N(CH3)2)2", "note": "Its own record has doubts.", "ωB97M-V": 24.6, "PW6B95-D3(BJ)": 29.8, "PBE0-D3(BJ)": 25.8, "r²SCAN-D4": 32.1}, {"member": "Mo((CH3)3CN)2(N(CH3)2)2 + H2O → Mo((CH3)3CNH)((CH3)3CN)(N(CH3)2)2(OH)", "note": "Its own record has doubts.", "ωB97M-V": -13.0, "PW6B95-D3(BJ)": -12.1, "PBE0-D3(BJ)": -9.2, "r²SCAN-D4": -24.3}, {"member": "Mo((CH3)3CN)2(N(CH3)2)2 + HCl → Mo((CH3)3CNH)((CH3)3CN)(N(CH3)2)2Cl", "note": "Its own record has doubts.", "ωB97M-V": -81.6, "PW6B95-D3(BJ)": -84.6, "PBE0-D3(BJ)": -82.6, "r²SCAN-D4": -88.9}, {"member": "Mo((CH3)3CN)2(N(CH3)2)2 + HI → Mo((CH3)3CNH)((CH3)3CN)(N(CH3)2)2I", "ωB97M-V": -92.9, "PW6B95-D3(BJ)": -99.5, "PBE0-D3(BJ)": -99.8, "r²SCAN-D4": -95.2}, {"member": "Mo((CH3)3CN)2(N(CH3)2)2 + N2H4 → Mo((CH3)3CNH)((CH3)3CN)(N(CH3)2)2(NH2NH)", "note": "Its own record has doubts.", "ωB97M-V": 17.3, "PW6B95-D3(BJ)": 17.1, "PBE0-D3(BJ)": 17.9, "r²SCAN-D4": 4.5}, {"member": "Mo((CH3)3CN)2(N(CH3)2)2 + NH3 → Mo((CH3)3CNH)((CH3)3CN)(N(CH3)2)2(NH2)", "note": "Its own record has doubts.", "ωB97M-V": 28.9, "PW6B95-D3(BJ)": 27.4, "PBE0-D3(BJ)": 29.5, "r²SCAN-D4": 19.8}, {"member": "Mo((CH3)3CN)2(N(CH3)2)2 + SiH2Cl2 → Mo(SiH2ClNC(CH3)3)((CH3)3CN)(N(CH3)2)2Cl", "ωB97M-V": -53.1, "PW6B95-D3(BJ)": -63.0, "PBE0-D3(BJ)": -51.4, "r²SCAN-D4": -55.2}, {"member": "Mo((CH3)3CN)2(N(CH3)2)2 + SiH4 → Mo((CH3)3CNH)((CH3)3CN)(N(CH3)2)2(SiH3)", "note": "Its own record has doubts.", "ωB97M-V": 25.0, "PW6B95-D3(BJ)": 25.4, "PBE0-D3(BJ)": 20.1, "r²SCAN-D4": 33.4}, {"member": "Mo((CH3)3CN)2(N(CH3)2)2 + SiH4 → MoH(SiH3NC(CH3)3)((CH3)3CN)(N(CH3)2)2", "note": "Its own record has doubts.", "ωB97M-V": -9.9, "PW6B95-D3(BJ)": -7.3, "PBE0-D3(BJ)": -5.9, "r²SCAN-D4": 2.1}], "agreement": {"margin": 4.0, "all methods": {"on_each_member's_sign": {"agree": 10, "disagree": 0, "too_close_to_tell": 1}, "on_each_pair's_order": {"agree": 48, "disagree": 2, "too_close_to_tell": 5}}, "PW6B95-D3(BJ) against ωB97M-V": {"on_each_member's_sign": {"agree": 11, "disagree": 0}, "on_each_pair's_order": {"agree": 50, "disagree": 0, "too_close_to_tell": 5}, "mean_difference": -1.16, "mean_absolute_difference_as_percent_of_the_mean_size": 6.8, "mean_absolute_difference_in_changes_between_members_as_percent_of_their_mean_size": 8.2}, "PBE0-D3(BJ) against ωB97M-V": {"on_each_member's_sign": {"agree": 11, "disagree": 0}, "on_each_pair's_order": {"agree": 49, "disagree": 0, "too_close_to_tell": 6}, "mean_difference": 0.464, "mean_absolute_difference_as_percent_of_the_mean_size": 6.6, "mean_absolute_difference_in_changes_between_members_as_percent_of_their_mean_size": 7.1}, "r²SCAN-D4 against ωB97M-V": {"on_each_member's_sign": {"agree": 10, "disagree": 0, "too_close_to_tell": 1}, "on_each_pair's_order": {"agree": 49, "disagree": 1, "too_close_to_tell": 5}, "mean_difference": -2.25, "mean_absolute_difference_as_percent_of_the_mean_size": 18.4, "mean_absolute_difference_in_changes_between_members_as_percent_of_their_mean_size": 18.2}}}, {"quantity": "the enthalpy of the fastest path's highest saddle over the free reactants at 298 K, in kJ/mol", "methods_and_checks": ["Single points in def2-TZVPD in PySCF, on ωB97X-D3(BJ) structures (or in a few cases ωB97X-V's) that the learned potential OrbMol-v2 proposed, with harmonic thermal terms. Each is one reaction of free molecules in the gas, which was listed by rule, and the pair may react faster in another way. Against measurements on small molecules, ωB97M-V missed three of our five marks. Its reaction enthalpies are off by 7 kJ/mol on average (8%) in 27 cases with no transition metal, which passed, and by 20 (24%) in 14 with one, which missed. Its 16 rates of abstraction are off threefold on average, which passed. Its 12 other rates are off twentyfold, and their changes between like cases by 106%, which missed. The worst are its only two of transition metals: Ti(NMe2)4 with NH3 is ten million times too slow, for no known reason, and Fe(CO)4 with H2, which changes spin, 20,000 times too fast. Its 20 activation energies are off by 7 kJ/mol (42%), which missed. In that order CCSD(T), which lacks that Ti case, is off by 6%, 16%, elevenfold, eightfold and 21%. Four more cases have no calculated rate. Nearly all the rates are of silanes and germanes, and none is of Mo, W, Ru, Rh or Ir, nor of an exchange between centres, a silylation, an addition to an oxo or a transfer of O."], "members": [{"member": "Mo((CH3)3CN)2(N(CH3)2)2 + BH3 → MoH(BH2NC(CH3)3)((CH3)3CN)(N(CH3)2)2", "note": "Its own record has doubts.", "ωB97M-V": -83.7, "PW6B95-D3(BJ)": -82.3, "PBE0-D3(BJ)": -81.3, "r²SCAN-D4": -88.1}, {"member": "Mo((CH3)3CN)2(N(CH3)2)2 + CH3OH → Mo((CH3)3CNH)((CH3)3CN)(N(CH3)2)2(CH3O)", "note": "Its own record has doubts.", "ωB97M-V": 42.0, "PW6B95-D3(BJ)": 43.2, "PBE0-D3(BJ)": 40.0, "r²SCAN-D4": 28.8}, {"member": "Mo((CH3)3CN)2(N(CH3)2)2 + H2 → MoH((CH3)3CNH)((CH3)3CN)(N(CH3)2)2", "note": "Its own record has doubts.", "ωB97M-V": 160.4, "PW6B95-D3(BJ)": 155.8, "PBE0-D3(BJ)": 145.9, "r²SCAN-D4": 146.8}, {"member": "Mo((CH3)3CN)2(N(CH3)2)2 + H2O → Mo((CH3)3CNH)((CH3)3CN)(N(CH3)2)2(OH)", "note": "Its own record has doubts.", "ωB97M-V": 43.4, "PW6B95-D3(BJ)": 44.7, "PBE0-D3(BJ)": 41.8, "r²SCAN-D4": 30.7}, {"member": "Mo((CH3)3CN)2(N(CH3)2)2 + HCl → Mo((CH3)3CNH)((CH3)3CN)(N(CH3)2)2Cl", "note": "Its own record has doubts.", "ωB97M-V": -31.8, "PW6B95-D3(BJ)": -34.7, "PBE0-D3(BJ)": -46.5, "r²SCAN-D4": -51.9}, {"member": "Mo((CH3)3CN)2(N(CH3)2)2 + N2H4 → Mo((CH3)3CNH)((CH3)3CN)(N(CH3)2)2(NH2NH)", "note": "Its own record has doubts.", "ωB97M-V": 98.4, "PW6B95-D3(BJ)": 98.5, "PBE0-D3(BJ)": 88.9, "r²SCAN-D4": 77.9}, {"member": "Mo((CH3)3CN)2(N(CH3)2)2 + NH3 → Mo((CH3)3CNH)((CH3)3CN)(N(CH3)2)2(NH2)", "note": "Its own record has doubts.", "ωB97M-V": 99.7, "PW6B95-D3(BJ)": 100.5, "PBE0-D3(BJ)": 95.1, "r²SCAN-D4": 89.2}, {"member": "Mo((CH3)3CN)2(N(CH3)2)2 + Si2H6 → Mo(SiH3NC(CH3)3)((CH3)3CN)(N(CH3)2)2(SiH3)", "note": "Its own record has doubts.", "ωB97M-V": 140.7, "PW6B95-D3(BJ)": 121.1, "PBE0-D3(BJ)": 128.3, "r²SCAN-D4": 133.9}, {"member": "Mo((CH3)3CN)2(N(CH3)2)2 + SiH4 → Mo((CH3)3CNH)((CH3)3CN)(N(CH3)2)2(SiH3)", "note": "Its own record has doubts.", "ωB97M-V": 172.9, "PW6B95-D3(BJ)": 161.1, "PBE0-D3(BJ)": 150.3, "r²SCAN-D4": 154.6}, {"member": "Mo((CH3)3CN)2(N(CH3)2)2 + SiH4 → MoH(SiH3NC(CH3)3)((CH3)3CN)(N(CH3)2)2", "note": "Its own record has doubts.", "ωB97M-V": 71.6, "PW6B95-D3(BJ)": 58.6, "PBE0-D3(BJ)": 62.1, "r²SCAN-D4": 65.9}], "agreement": {"margin": 4.0, "all methods": {"on_each_member's_sign": {"agree": 10, "disagree": 0}, "on_each_pair's_order": {"agree": 43, "disagree": 0, "too_close_to_tell": 2}}, "PW6B95-D3(BJ) against ωB97M-V": {"on_each_member's_sign": {"agree": 10, "disagree": 0}, "on_each_pair's_order": {"agree": 43, "disagree": 0, "too_close_to_tell": 2}, "mean_difference": -4.71, "mean_absolute_difference_as_percent_of_the_mean_size": 6.0, "mean_absolute_difference_in_changes_between_members_as_percent_of_their_mean_size": 8.6}, "PBE0-D3(BJ) against ωB97M-V": {"on_each_member's_sign": {"agree": 10, "disagree": 0}, "on_each_pair's_order": {"agree": 43, "disagree": 0, "too_close_to_tell": 2}, "mean_difference": -8.9, "mean_absolute_difference_as_percent_of_the_mean_size": 9.9, "mean_absolute_difference_in_changes_between_members_as_percent_of_their_mean_size": 9.3}, "r²SCAN-D4 against ωB97M-V": {"on_each_member's_sign": {"agree": 10, "disagree": 0}, "on_each_pair's_order": {"agree": 43, "disagree": 0, "too_close_to_tell": 2}, "mean_difference": -12.6, "mean_absolute_difference_as_percent_of_the_mean_size": 13.3, "mean_absolute_difference_in_changes_between_members_as_percent_of_their_mean_size": 7.2}}}]}